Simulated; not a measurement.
{"reaction": "SiHCl3 + Al(N(CH3)2)3 → SiHCl2N(CH3)2 + Al(N(CH3)2)2Cl", "what": "Exchange of ligands in the gas: Cl on Si changes places with N(CH3)2 on the Al of Al(N(CH3)2)3.", "about": "One reaction of two uncharged molecules in the gas. The first is a precursor for atomic layer or chemical vapour deposition, a fragment of one or the product of its earlier exchanges, and the other a co-reactant, etchant, by-product or radical that it may meet. Such reactions run where doses overlap, and are only analogues of those on a surface. The reaction was listed by rule, so the same pair may react faster in another way, and its molecules may never have been made. Each is taken as a monomer, though some, such as BH3 and many of Al's, dimerise. Formulas show which atoms are joined, and no multiple bonds.", "method": {"program": "PySCF 2.15.1, in Gaussian basis sets with density fitting. Elements beyond Kr have scalar-relativistic core potentials, and lighter ones no relativity.", "search": "The learned potential OrbMol-v2 searched each molecule's shapes, conformers and spins. It sought the path from random guesses with the bonds half made, and by drawing the free molecules together, and followed each saddle down on both sides. Isomers of one complex are taken to interconvert freely.", "structures": "The lowest few forms of each molecule and the lowest path's saddles were relaxed in ωB97X-D3(BJ), in def2-TZVP with def2-SVP on C and H. So were that path's intermediates, and the reactants' complex and the deepest one where the potential binds them by over 34 kJ/mol, in one whole spin. That functional also gave the harmonic vibrations (by finite differences), the dipoles, the Mayer bond orders and the Hirshfeld charges, whose free atoms are spherical, spin-restricted Hartree–Fock ones.", "energies": "Single points on those structures in def2-TZVPD, with no counterpoise correction. ωB97M-V is the main method, and each molecule has the spin that is lowest in it. Open shells are unrestricted, and so is a singlet saddle, pair's complex or molecule with a partly filled d shell, where ωB97X-D3(BJ) finds that lower. Those states were tested for stability only in that functional, from which the others start. The d⁰ molecules of Cr, Ru and Os were tested too, unless a doubt says otherwise, but are taken as open shells only where all four functionals prefer that by 8 kJ/mol or more, since exact exchange favours it. Other singlet molecules are restricted and untested. r²SCAN has no exact exchange, and usually puts barriers too low. Spin–orbit coupling is left out, but for the levels of free O, OH and halogen atoms, which are from separate first-order PBE0 runs in our DFT code.", "thermal_terms": "Ideal gases at 1 bar, of rigid rotors with unscaled harmonic vibrations, each in one conformer. The entropy of modes under about 100 cm⁻¹ is damped by Grimme's formula. All the methods share these terms.", "rates": "Transition-state theory from the free reactants over each saddle, with Eckart's tunnelling. That is in series with their meeting, as hard spheres 5 Å across, and with the products' parting, by detailed balance with such a meeting (or for a single product, with its falling apart at kT/h). They're forward rates, in the limit of high pressure, with any complex in a steady state. An error of 10 kJ/mol changes one eightfold at 300 °C. The shared entropies' error can be tenfold too, and isn't in the spread."}, "known_errors": ["Against measurements on small molecules, ωB97M-V missed three of our five marks. Its reaction enthalpies are off by 7 kJ/mol on average (8%) in 27 cases with no transition metal, which passed, and by 20 (24%) in 14 with one, which missed. Its 16 rates of abstraction are off threefold on average, which passed. Its 12 other rates are off twentyfold, and their changes between like cases by 106%, which missed. The worst are its only two of transition metals: Ti(NMe2)4 with NH3 is ten million times too slow, for no known reason, and Fe(CO)4 with H2, which changes spin, 20,000 times too fast. Its 20 activation energies are off by 7 kJ/mol (42%), which missed. In that order CCSD(T), which lacks that Ti case, is off by 6%, 16%, elevenfold, eightfold and 21%. Four more cases have no calculated rate. Nearly all the rates are of silanes and germanes, and none is of Mo, W, Ru, Rh or Ir, nor of an exchange between centres, a silylation, an addition to an oxo or a transfer of O.", "In 47 random cases with a rate, most of them small, a separate search from other random starts gave one over ten times higher in 1 (2%), by 300,000 times, and over ten times lower in 2.", "DFT refines only the potential's lowest saddle for a stage, unless that fails. "], "molecules": {"SiHCl3": {"spin": "singlet", "reacting_bonds": ["Si–Cl 2.03 Å, order 1.22"], "charges_e": ["Si +0.35"], "dipole_D": 0.83, "symmetry_number": 3}, "Al(N(CH3)2)3": {"spin": "singlet", "reacting_bonds": ["Al–N 1.78 Å, order 1.11"], "charges_e": ["Al +0.58"], "dipole_D": 0.0, "symmetry_number": 6}, "SiHCl2N(CH3)2": {"spin": "singlet", "reacting_bonds": ["Si–N 1.69 Å, order 1.24"], "charges_e": ["Si +0.37"], "dipole_D": 2.58, "symmetry_number": 1}, "Al(N(CH3)2)2Cl": {"spin": "singlet", "reacting_bonds": ["Al–Cl 2.10 Å, order 1.13"], "charges_e": ["Al +0.57"], "dipole_D": 2.26, "symmetry_number": 2}}, "reaction_enthalpy_at_298_K_kJ_mol": {"ωB97M-V": -66.7, "PW6B95-D3(BJ)": -65.3, "PBE0-D3(BJ)": -67.2, "r²SCAN-D4": -64.9, "range": "2.3 kJ/mol, 3% of their mean size", "signs": "agree"}, "of_which_zero_point_kJ_mol": 2.3, "reaction_entropy_at_298_K_J_mol_K": 30.9, "ωB97M-V_reaction_free_energy_at_1_bar_kJ_mol": {"100 °C": -78.0, "200 °C": -80.7, "300 °C": -83.3, "400 °C": -85.8}, "paths": [{"whole_spin": "singlet", "tries": 208, "path": "The lowest found. A lower one may exist.", "stages": [{"imaginary_mode_cm-1": "77i", "enthalpy_over_the_free_reactants_at_298_K_kJ_mol": {"ωB97M-V": -17.8, "PW6B95-D3(BJ)": -18.2, "PBE0-D3(BJ)": -18.3, "r²SCAN-D4": -12.8, "range": "5.5 kJ/mol, 33% of their mean size", "signs": "agree"}, "of_which_zero_point_kJ_mol": 3.3, "entropy_at_298_K_J_mol_K": -181.3, "parting": ["Si–Cl 2.07 Å, order 1.05", "Al–N 1.82 Å, order 0.93"], "forming": ["Si–N 2.85 Å, order 0.13", "Al–Cl 2.63 Å, order 0.28"], "charge_on_the_first_reactants_atoms_e": 0.12, "structure_Å": "Cl 0.00 0.00 0.00; Si 1.38 0.09 1.48; H 2.62 0.79 1.16; Cl 0.50 1.22 2.95; Cl 1.62 -1.73 2.43; Al 2.95 -2.91 0.50; C 2.49 -1.23 -1.74; H 2.18 -0.20 -1.99; H 3.24 -1.55 -2.49; H 1.62 -1.89 -1.85; N 3.02 -1.31 -0.38; C 4.21 -0.48 -0.25; H 5.02 -0.78 -0.95; H 4.62 -0.54 0.78; H 3.99 0.58 -0.46; C 1.99 -5.53 0.09; H 1.76 -6.01 -0.88; H 3.05 -5.71 0.32; H 1.39 -6.06 0.86; N 1.70 -4.11 0.08; C 0.32 -3.83 -0.22; H 0.12 -2.75 -0.20; H -0.36 -4.30 0.51; H 0.02 -4.20 -1.22; C 5.75 -3.19 1.21; H 6.34 -4.13 1.09; H 5.90 -2.61 0.28; H 6.21 -2.62 2.04; N 4.35 -3.47 1.44; C 4.15 -4.31 2.60; H 4.67 -5.29 2.51; H 4.51 -3.84 3.53; H 3.07 -4.53 2.74"}], "lowest_complexes_found": [{"what": "the products' complex", "enthalpy_over_the_free_reactants_at_298_K_kJ_mol": {"ωB97M-V": -170.5, "PW6B95-D3(BJ)": -168.1, "PBE0-D3(BJ)": -169.7, "r²SCAN-D4": -160.1, "range": "10.4 kJ/mol, 6% of their mean size", "signs": "agree"}, "entropy_at_298_K_J_mol_K": -206.6, "parting": ["Si–Cl 4.04 Å, order 0.00", "Al–N 1.97 Å, order 0.63"], "forming": ["Si–N 1.85 Å, order 0.83", "Al–Cl 2.12 Å, order 1.16"], "other_bonds_between_the_two": ["Si–N 2.05 Å, order 0.60"], "charge_on_the_first_reactants_atoms_e": -0.29}, {"what": "the reactants' complex", "enthalpy_over_the_free_reactants_at_298_K_kJ_mol": {"ωB97M-V": -33.8, "PW6B95-D3(BJ)": -37.0, "PBE0-D3(BJ)": -42.1, "r²SCAN-D4": -32.6, "range": "9.5 kJ/mol, 26% of their mean size", "signs": "agree"}, "entropy_at_298_K_J_mol_K": -182.0, "parting": ["Si–Cl 2.05 Å, order 1.21", "Al–N 1.99 Å, order 0.58"], "forming": ["Si–N 1.82 Å, order 0.88", "Al–Cl 3.66 Å, order 0.03"], "other_bonds_between_the_two": ["Si–Al 2.71 Å, order 0.18", "H–Al 1.69 Å, order 0.51"], "charge_on_the_first_reactants_atoms_e": -0.14}]}], "rates": {"°C": [100, 200, 300, 400], "log10_rate_constant_cm3_per_molecule_and_s": {"ωB97M-V": [-13.5, -13.9, -14.2, -14.4], "PW6B95-D3(BJ)": [-13.4, -13.9, -14.2, -14.3], "PBE0-D3(BJ)": [-13.4, -13.9, -14.2, -14.3], "r²SCAN-D4": [-14.2, -14.5, -14.7, -14.8], "range": [0.8, 0.6, 0.5, 0.5]}, "ωB97M-V_log10_chance_per_collision": [-3.9, -4.4, -4.7, -4.9], "ωB97M-V_limited_at_300_°C_by": "a saddle", "ωB97M-V_tunnelling_factor_at_the_highest_saddle": [1.0, 1.0, 1.0, 1.0]}, "doubts": ["Some of these results are doubtful; see the notes after them."], "notes_on_the_results": {"doubts": ["Its highest saddle lies below the free reactants in electronic energy, where transition-state theory overstates the rate. No barrier was sought on the way into the complex before it."]}, "run_times": ["search over shapes, conformers and spins, with the learned potential OrbMol-v2, 3 runs (5 to 20 atoms): 15 to 57 s each on 4 vCPUs (AMD EPYC).", "ωB97X-D3(BJ) relaxations and vibrations, and single points in four functionals, in PySCF, 3 runs (5 to 20 atoms): 83 to 1,005 s each on 8 vCPUs (AMD EPYC, Intel Xeon).", "search over shapes, conformers and spins, with the learned potential OrbMol-v2 (28 atoms): 123 s on 16 vCPUs (AMD EPYC).", "ωB97X-D3(BJ) relaxations and vibrations, and single points in four functionals, in PySCF (28 atoms): 1,302 s on 16 vCPUs (AMD EPYC).", "search for a reaction's path, with the learned potential OrbMol-v2, 2 runs (33 atoms): 1,249 to 1,896 s each on 16 vCPUs (AMD EPYC, Intel Xeon).", "ωB97X-D3(BJ) saddle search and vibrations, and single points in four functionals, in PySCF (33 atoms): 3,511 s on 32 vCPUs (Intel Xeon).", "ωB97X-D3(BJ) relaxation of a complex, its vibrations, and single points in four functionals, in PySCF, 2 runs (33 atoms): 3,884 to 4,289 s each on 32 vCPUs (AMD EPYC)."]}